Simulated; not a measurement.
{"formula": "SrTiGeO5", "space_group": "C2/c", "property": "orbital make-up of the electronic states", "method": {"name": "r²SCAN, with Löwdin's projections of the states", "program": "our DFT code", "known_error": "In our tests on 61 crystals, our DFT code and VASP agreed within 0.05 eV on a centre and 1 point on a share nine times in ten, but another choice of orbitals often changes a share by 10 to 60% of itself, and typically moves a centre by 0.1 eV, or by 0.3 for an early metal's d and 0.7 for a metal's p."}, "notes": ["Our DFT code projects the states on free atoms' orbitals, made orthogonal by Löwdin's method, and our own script averages over energy, so counts and shares are approximate.", "A shell's centre is the mean energy of the middle 80% of its filled states, over all its element's atoms, and its marks are the means around their 10% and 90% points. Its count includes its share of the bonds, so a formally empty shell has one too.", "What a shell has below the lowest energy that is counted, as in the 2s bands of N, O and F, is left out, so its count can be short.", "Energies are from the valence-band top, and states are counted down to −12 eV, or −17 for Ge 4s. A shell may have gaps between its marks, so its centre is a mean and needn't be a level. Weight in a distant band can pull a mark far out, and the centre too.", "The shares of the highest filled and the lowest empty state are means over any states that are degenerate with them. Those within 0.3 eV can differ, since a flatter band nearby can outweigh that state.", "The rest of the states lies in shells that aren't named, such as most elements' outer s, or in no orbital, as between the atoms. Most metals' empty p shells aren't projected on, so their neighbours' counts and shares take in part of that weight.", "The empty d shell of Sr is projected on for the shares, and not for the counts.", "The d shell of Sr is wide enough to take in part of the neighbours' states, so its weight in the filled states can be too high.", "The remaining notes are on the crystal's structure and ground state.", "In a wide-gap oxide of Ti, V, Nb, Ta, Mo or W, the gap in r²SCAN is typically 0 to 15% below the measured edge of absorption, by our tests."], "values": {"filled_shells": {"Ti 3d": {"electrons_per_atom": 1.9, "centre_eV": -2.83, "lower_mark_eV": -4.5, "upper_mark_eV": -1.0}, "Ge 4s": {"electrons_per_atom": 0.5, "centre_eV": -6.77, "lower_mark_eV": -7.0, "upper_mark_eV": -6.1}, "Ge 4p": {"electrons_per_atom": 1.0, "centre_eV": -3.89, "lower_mark_eV": -4.5, "upper_mark_eV": -2.1}, "O 2p": {"electrons_per_atom": 5.0, "centre_eV": -2.03, "lower_mark_eV": -4.6, "upper_mark_eV": -0.4}}, "shares_within_0.3_eV_of_the_valence_band_top_percent": {"O 2p": 94, "Ti 3d": 3, "Sr 4d": 1, "the rest": 2}, "shares_within_0.3_eV_of_the_conduction_band_bottom_percent": {"Ti 3d": 86, "O 2p": 7, "Ge 4s": 2, "Ge 4p": 1, "the rest": 2}, "shares_of_the_highest_filled_state_percent": {"O 2p": 94, "Ti 3d": 4, "Sr 4d": 1, "Ge 4p": 1, "the rest": 1}, "shares_of_the_lowest_empty_state_percent": {"Ti 3d": 84, "Ge 4s": 6, "O 2p": 6, "Sr 4d": 1, "the rest": 3}}, "structure": {"cell": {"a": 6.797, "b": 9.082, "c": 7.203, "beta": 113.32}, "sites": [["Sr", "4e", 0, 0.329, 0.25], ["Ti", "4a", 0, 0, 0], ["Ge", "4e", 0, 0.6863, 0.25], ["O", "4e", 0, 0.0583, 0.25], ["O", "8f", 0.0982, 0.2051, 0.6036], ["O", "8f", 0.1943, 0.433, 0.9165]], "relaxed_in": "r²SCAN", "starting_structure": "a guess, made by putting other elements into a known structure and scaling its cell"}, "ground_state": {"method": "r²SCAN", "program": "our DFT code", "energy_above_hull_meV_per_atom": 0, "magnetic_order": "none"}, "run_times": {"this_property": ["Our DFT code, r²SCAN single point with density of states, 2 runs (16 atoms, 100 k-points, 1,089-point k-mesh for the density of states): 31 to 50 s each on 16 vCPUs (AMD EPYC).", "Of these, the runs added for the analysis of the shells (methods run: r²SCAN) used 13 vCPU-minutes.", "Of these, the runs added for the analysis of the band edges (methods run: r²SCAN) used 8.3 vCPU-minutes.", "A calculation may also rest on runs that weren't added for it."]}}